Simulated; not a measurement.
{"reaction": "MnCp2 + HCl → MnCpCl + CpH", "what": "Protolysis in the gas: the Cl of HCl takes the place of Cp on Mn, and that leaves with its H.", "abbreviations": {"CpH": "cyclopentadiene, C5H6", "Cp": "cyclopentadienyl, C5H5"}, "about": "One reaction of two uncharged molecules in the gas. The first is a precursor for atomic layer or chemical vapour deposition, a fragment of one or the product of its earlier exchanges, and the other a co-reactant, etchant, by-product or radical that it may meet. Such reactions run where doses overlap, and are only analogues of those on a surface. The reaction was listed by rule, so the same pair may react faster in another way, and its molecules may never have been made. Each is taken as a monomer, though some, such as BH3 and many of Al's, dimerise. Formulas show which atoms are joined, and no multiple bonds.", "method": {"program": "PySCF 2.15.1, in Gaussian basis sets with density fitting. Elements beyond Kr have scalar-relativistic core potentials, and lighter ones no relativity.", "search": "The learned potential OrbMol-v2 searched each molecule's shapes, conformers and spins. It sought the path from random guesses with the bonds half made, and by drawing the free molecules together, and followed each saddle down on both sides. Isomers of one complex are taken to interconvert freely.", "structures": "The lowest few forms of each molecule and the lowest path's saddles were relaxed in ωB97X-D3(BJ), in def2-TZVP with def2-SVP on C and H. So were that path's intermediates, and the reactants' complex and the deepest one where the potential binds them by over 34 kJ/mol, in one whole spin. That functional also gave the harmonic vibrations (by finite differences), the dipoles, the Mayer bond orders and the Hirshfeld charges, whose free atoms are spherical, spin-restricted Hartree–Fock ones.", "energies": "Single points on those structures in def2-TZVPD, with no counterpoise correction. ωB97M-V is the main method, and each molecule has the spin that is lowest in it. Open shells are unrestricted, and so is a singlet saddle, pair's complex or molecule with a partly filled d shell, where ωB97X-D3(BJ) finds that lower. Those states were tested for stability only in that functional, from which the others start. The d⁰ molecules of Cr, Ru and Os were tested too, unless a doubt says otherwise, but are taken as open shells only where all four functionals prefer that by 8 kJ/mol or more, since exact exchange favours it. Other singlet molecules are restricted and untested. r²SCAN has no exact exchange, and usually puts barriers too low. Spin–orbit coupling is left out, but for the levels of free O, OH and halogen atoms, which are from separate first-order PBE0 runs in our DFT code.", "thermal_terms": "Ideal gases at 1 bar, of rigid rotors with unscaled harmonic vibrations, each in one conformer. The entropy of modes under about 100 cm⁻¹ is damped by Grimme's formula. All the methods share these terms.", "rates": "Transition-state theory from the free reactants over each saddle, with Eckart's tunnelling. That is in series with their meeting, as hard spheres 5 Å across, and with the products' parting, by detailed balance with such a meeting (or for a single product, with its falling apart at kT/h). They're forward rates, in the limit of high pressure, with any complex in a steady state. An error of 10 kJ/mol changes one eightfold at 300 °C. The shared entropies' error can be tenfold too, and isn't in the spread."}, "known_errors": ["Against measurements on small molecules, ωB97M-V missed three of our five marks. Its reaction enthalpies are off by 7 kJ/mol on average (8%) in 27 cases with no transition metal, which passed, and by 20 (24%) in 14 with one, which missed. Its 16 rates of abstraction are off threefold on average, which passed. Its 12 other rates are off twentyfold, and their changes between like cases by 106%, which missed. The worst are its only two of transition metals: Ti(NMe2)4 with NH3 is ten million times too slow, for no known reason, and Fe(CO)4 with H2, which changes spin, 20,000 times too fast. Its 20 activation energies are off by 7 kJ/mol (42%), which missed. In that order CCSD(T), which lacks that Ti case, is off by 6%, 16%, elevenfold, eightfold and 21%. Four more cases have no calculated rate. Nearly all the rates are of silanes and germanes, and none is of Mo, W, Ru, Rh or Ir, nor of an exchange between centres, a silylation, an addition to an oxo or a transfer of O.", "In 47 random cases with a rate, most of them small, a separate search from other random starts gave one over ten times higher in 1 (2%), by 300,000 times, and over ten times lower in 2.", "DFT refines only the potential's lowest saddle for a stage, unless that fails. "], "molecules": {"MnCp2": {"spin": "sextet", "other_spins_over_it_kJ_mol": {"doublet": {"ωB97M-V": 12.3, "PW6B95-D3(BJ)": 16.5, "PBE0-D3(BJ)": 40.4, "r²SCAN-D4": -11.2}}, "reacting_bonds": ["Mn–C 2.39 Å, order 0.28; summed over that group's 5 donor atoms, 1.41"], "charges_e": ["Mn +0.37"], "dipole_D": 0.06, "symmetry_number": 10}, "HCl": {"spin": "singlet", "reacting_bonds": ["H–Cl 1.28 Å, order 0.99"], "dipole_D": 1.26, "symmetry_number": 1}, "MnCpCl": {"spin": "sextet", "reacting_bonds": ["Mn–Cl 2.21 Å, order 0.99"], "charges_e": ["Mn +0.42"], "dipole_D": 3.22, "symmetry_number": 5}, "CpH": {"spin": "singlet", "reacting_bonds": ["H–C 1.11 Å, order 0.92"], "dipole_D": 0.49, "symmetry_number": 2}}, "reaction_enthalpy_at_298_K_kJ_mol": {"ωB97M-V": -48.9, "PW6B95-D3(BJ)": -47.6, "PBE0-D3(BJ)": -54.3, "r²SCAN-D4": -54.5, "range": "6.9 kJ/mol, 13% of their mean size", "signs": "agree"}, "of_which_zero_point_kJ_mol": 12.4, "reaction_entropy_at_298_K_J_mol_K": 17.0, "ωB97M-V_reaction_free_energy_at_1_bar_kJ_mol": {"100 °C": -55.8, "200 °C": -58.0, "300 °C": -60.1, "400 °C": -62.1}, "paths": [{"whole_spin": "sextet", "tries": 200, "path": "The lowest found. A lower one may exist.", "stages": [{"saddle_between": "the reactants' complex and the products' complex, by descents in DFT", "imaginary_mode_cm-1": "55i", "enthalpy_over_the_free_reactants_at_298_K_kJ_mol": {"ωB97M-V": 7.7, "PW6B95-D3(BJ)": 5.3, "PBE0-D3(BJ)": -5.5, "r²SCAN-D4": -9.5, "range": "17.2 kJ/mol, of values near zero", "signs": "differ"}, "of_which_zero_point_kJ_mol": 2.9, "entropy_at_298_K_J_mol_K": -140.5, "parting": ["Mn–C 2.31 Å, order 0.33; summed over that group's 5 donor atoms, 1.10", "H–Cl 1.33 Å, order 0.81"], "forming": ["Mn–Cl 2.69 Å, order 0.31", "H–C 1.90 Å, order 0.12"], "charge_on_the_first_reactants_atoms_e": -0.07, "spin_on_them": 4.94, "structure_Å": "Mn 0.00 0.00 0.00; C 1.42 -0.75 2.15; H 1.04 -1.47 2.89; C 1.87 -1.07 0.85; H 1.94 -2.07 0.42; C 2.30 0.15 0.23; H 2.75 0.24 -0.76; C 2.10 1.20 1.16; H 2.35 2.26 0.99; C 1.57 0.65 2.35; H 1.42 1.18 3.29; C -0.35 0.26 -2.39; H 0.22 0.97 -2.98; C -0.05 -1.12 -2.22; H 0.81 -1.64 -2.63; C -1.05 -1.69 -1.39; H -1.11 -2.73 -1.08; C -1.98 -0.67 -1.06; H -2.89 -0.79 -0.46; C -1.55 0.54 -1.68; H -2.06 1.50 -1.64; Cl -1.45 1.42 1.76; H -0.23 1.24 2.25"}], "lowest_complexes_found": [{"what": "the products' complex", "enthalpy_over_the_free_reactants_at_298_K_kJ_mol": {"ωB97M-V": -86.7, "PW6B95-D3(BJ)": -83.1, "PBE0-D3(BJ)": -88.7, "r²SCAN-D4": -90.4, "range": "7.3 kJ/mol, 8% of their mean size", "signs": "agree"}, "entropy_at_298_K_J_mol_K": -123.5, "parting": ["Mn–C 2.69 Å, order 0.12; summed over that group's 5 donor atoms, 0.36", "H–Cl 4.35 Å, order 0.00"], "forming": ["Mn–Cl 2.25 Å, order 0.88", "H–C 1.11 Å, order 0.91"], "charge_on_the_first_reactants_atoms_e": 0.27, "spin_on_them": 4.87}]}], "rates": {"°C": [100, 200, 300, 400], "log10_rate_constant_cm3_per_molecule_and_s": {"ωB97M-V": [-14.8, -14.4, -14.1, -13.9], "PW6B95-D3(BJ)": [-14.5, -14.2, -13.9, -13.7], "PBE0-D3(BJ)": [-13.0, -13.0, -12.9, -12.9], "r²SCAN-D4": [-12.4, -12.5, -12.6, -12.6], "range": [2.4, 1.9, 1.5, 1.3]}, "ωB97M-V_log10_chance_per_collision": [-5.4, -5.1, -4.8, -4.6], "ωB97M-V_limited_at_300_°C_by": "a saddle", "ωB97M-V_tunnelling_factor_at_the_highest_saddle": [1.0, 1.0, 1.0, 1.0]}, "doubts": ["Some of these results are doubtful; see the notes after them."], "notes_on_the_results": {"doubts": ["MnCp2 is lower as a doublet in r²SCAN-D4 (11 kJ/mol), but every method's values are for the sextet.", "DFT didn't confirm the potential's lowest saddle for a stage of the sextet path, so the one given is from its next, which was up to 39 kJ/mol higher."]}, "run_times": ["search over shapes, conformers and spins, with the learned potential OrbMol-v2, 4 runs (2 to 21 atoms): 10 to 201 s each on 4 vCPUs (AMD EPYC).", "ωB97X-D3(BJ) relaxations and vibrations, and single points in four functionals, in PySCF, 2 runs (12 to 21 atoms): 1,335 to 6,559 s each on 8 vCPUs (AMD EPYC).", "ωB97X-D3(BJ) relaxations and vibrations, and single points in four functionals, in PySCF, 2 runs (2 to 11 atoms): 8 to 154 s each on 4 vCPUs (AMD EPYC).", "search for a reaction's path, with the learned potential OrbMol-v2, 2 runs (23 atoms): 977 to 1,414 s each on 16 vCPUs (AMD EPYC).", "ωB97X-D3(BJ) saddle search and vibrations, and single points in four functionals, in PySCF (23 atoms): 25,499 s on 8 vCPUs (AMD EPYC).", "ωB97X-D3(BJ) relaxation of a complex, its vibrations, and single points in four functionals, in PySCF (23 atoms): 4,679 s on 8 vCPUs (AMD EPYC)."]}